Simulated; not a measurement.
{"formula": "Y2Ru3Ir", "space_group": "P6_3/mmc", "property": "orbital make-up of the electronic states", "method": {"name": "r²SCAN, with Löwdin's projections of the states", "program": "our DFT code", "known_error": "In our tests on 61 crystals, our DFT code and VASP agreed within 0.05 eV on a centre and 1 point on a share nine times in ten, but another choice of orbitals often changes a share by 10 to 60% of itself, and typically moves a centre by 0.1 eV, or by 0.3 for an early metal's d and 0.7 for a metal's p."}, "notes": ["Our DFT code projects the states on free atoms' orbitals, made orthogonal by Löwdin's method, and our own script averages over energy, so counts and shares are approximate.", "A shell's centre is the mean energy of the middle 80% of its filled states, over all its element's atoms, and its marks are the means around their 10% and 90% points. Its count includes its share of the bonds, so a formally empty shell has one too.", "Energies are from the Fermi level, and states are counted down to −12 eV, or −17 for Y 4d. A shell may have gaps between its marks, so its centre is a mean and needn't be a level. Weight in a distant band can pull a mark far out, and the centre too.", "Densities of states are of both spins, and are converged to about 5%, except beside narrow peaks and in dips. Those at the Fermi level are averaged over about 0.1 eV, so beside a steep edge they take in its tail.", "The rest of the states lies in shells that aren't named, such as most elements' outer s, or in no orbital, as between the atoms. Most metals' empty p shells aren't projected on, so their neighbours' counts and shares take in part of that weight.", "The d shell of Y is wide enough to take in part of the neighbours' states, so its weight in the filled states and at the Fermi level can be too high.", "These states are calculated without spin–orbit coupling, which would split Ir 5d."], "caution": "The crystal's structure or ground state is in some doubt; see the notes after the results.", "structure": {"cell": {"a": 5.216, "c": 8.989}, "sites": [["Y", "4f", "1/3", "2/3", 0.0697], ["Ru", "6h", 0.829, 0.658, 0.25], ["Ir", "2a", 0, 0, 0]], "relaxed_in": "r²SCAN", "starting_structure": "a guess, made by putting other elements into another crystal's structure, and relaxing or resizing it with learned potentials"}, "values": {"filled_shells": {"Y 4d": {"electrons_per_atom": 2.1, "centre_eV": -2.49, "lower_mark_eV": -4.6, "upper_mark_eV": -0.6}, "Ru 4d": {"electrons_per_atom": 7.3, "centre_eV": -2.62, "lower_mark_eV": -4.6, "upper_mark_eV": -0.6}, "Ir 5d": {"electrons_per_atom": 7.9, "centre_eV": -2.98, "lower_mark_eV": -4.5, "upper_mark_eV": -0.9}}, "states_at_the_fermi_level_per_eV_per_atom": 0.8, "mean_states_per_eV_per_atom_in_ranges_from_the_fermi_level": {"−1.5 to 0 eV": 1.01, "−0.3 to 0 eV": 1.1, "0 to 0.3 eV": 0.84, "0 to 1.5 eV": 0.8}, "shares_at_the_fermi_level_percent": {"Ru 4d": 65, "Y 4d": 14, "Ir 5d": 12, "the rest": 9}, "states_at_the_fermi_level_per_eV_per_atom_of_its_element": {"Y 4d": 0.33, "Ru 4d": 1.05, "Ir 5d": 0.59}}, "ground_state": {"method": "r²SCAN", "program": "our DFT code", "energy_above_hull_meV_per_atom": 0, "magnetic_order": "none"}, "notes_on_the_results": {"notes": ["Within 1.5 eV of the Fermi level the density of states, per eV and atom and averaged over about 0.1 eV, is highest (1.28) at −0.80 eV. Within 1.5 eV of the Fermi level it is lowest (0.38) at +0.65 eV.", "The remaining notes are on the crystal's structure and ground state.", "Learned potentials relaxed some other structures of this formula and put them higher, and DFT didn't calculate them, so one may still be lower."]}, "run_times": {"this_property": ["Our DFT code, r²SCAN single point with density of states (12 atoms, 256 k-points, 1,800-point k-mesh for the density of states): 14 s on 16 vCPUs (AMD EPYC)."]}}